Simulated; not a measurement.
{"material": "P-4m2 AlInAs₂(001) [zincblende (100)] on I4/mcm Ba₃TiS₅(001)", "family": "junctions of semiconductors and insulators", "design": {"substrate": "Ba3TiS5", "film": "AlInAs2", "fit": 1}, "method": "One abrupt interface between two stoichiometric slabs in vacuum, at 0 K, with the film strained to the substrate. Indices are on the axes of each space group's standard setting. Each crystal was relaxed beforehand in r²SCAN+rVV10 in VASP. The learned potential PET-MAD ranked its faces and endings, and with D3 chose the arrangement, and but for magnetic metals and some other magnets set the film's thinning and inner displacements and each slab's far face, which DFT holds as they are. r²SCAN+rVV10 in our DFT code (PAW, 480 eV, dipole correction) relaxed up to 6 Å on each side of the interface, and the same atoms of each slab alone, for up to three pairs of endings. The values are those of the pair with the highest work of separation less the cost of its two cuts, which is the potential's less what the bare slabs gain in DFT. Band edges are those of the unstrained bulk crystals in HSE06, plus any spin–orbit shift from r²SCAN in VASP, lined up by the atoms' potentials in each slab's middle, and followed to the interface along any field there.", "check_against_measurements": {"summary": "The valence offsets were compared with published measurements on 103 pairs, whatever face was measured, and the conduction offsets on 40, many of them derived from measured gaps. They were 0.91 and 0.93 eV off (root mean square). Half of the valence offsets were within 0.38 eV, but 19 missed by over 1 eV, and the worst by 3.9 eV. Sorted afterwards, those with a face that is said to be made neutral by a partly filled plane, or with a warning of a field, did no better than predicting no change, and those with a gap of over 6 eV were about 1.2 eV off. The work and the dipole are unchecked. About a fifth of the library was added after this comparison: most of its magnets, ordered alloys and semimetals, every crystal of over 24 atoms, and those with Pr, Nd or a noble gas.", "properties": {"valence offset": {"bar": "missed, with a mean error in a change of 0.92 eV, against a bar of 0.35 and 1.76 for predicting no change", "least_change_taken_as_resolved": "0.95 eV"}, "conduction offset": {"bar": "missed, with a mean error in a change of 0.70 eV, against a bar of 0.35 and 1.42 for predicting no change", "least_change_taken_as_resolved": "0.95 eV"}}}, "warnings": ["Under this face, AlInAs₂'s ordered cell has planes with unlike shares of In and Al, where a random alloy's are alike. So its bare levels and the values belong to this ordering and ending, and needn't be the alloy's.", "AlInAs₂ is a small ordered cell, which stands for a crystal whose mixed atoms are usually disordered. Its gap and band edges may differ from a random one's by a few tenths of an eV.", "Nothing tests how far the two crystals would react in time, or whether this interface could be grown. Other faces, endings or oxygen contents can give very different values."], "caution": "Some of these results are doubtful; see the notes after them.", "substrate": {"formula": "Ba3TiS5", "space_group": "I4/mcm", "lattice_lengths_A": [8.427, 8.427, 13.868], "face": "(001)", "cells_in_the_ending": 1, "outer_planes_before_relaxing": "Ba₂S, S₄ at 2.1 Å (the cut goes through a plane of Ba₄S₂, and leaves it partly filled, with Ba₂S)", "on_the_relaxed_bare_face": "each element's outermost atom lies at a depth of 0.0 Å for S, 0.3 Å for Ba and 3.6 Å for Ti", "hse06_gap_eV": 2.2, "r2scan_rvv10_gap_without_spin_orbit_coupling_eV": 1.65, "spin_orbit_coupling_included": true, "bare_ionisation_energy_eV": 3.72, "bare_electron_affinity_eV": 1.52}, "film": {"formula": "AlInAs2", "space_group": "P-4m2", "lattice_lengths_A": [4.14, 4.14, 5.898], "face": "(001)", "cells_in_the_ending": 2, "outer_planes_before_relaxing": "In, As₂ at 1.6 Å, Al₂ at 2.9 Å", "on_the_relaxed_bare_face": "each element's outermost atom lies at a depth of 0.0 Å for In, 0.3 Å for As and 1.7 Å for Al", "note": "The lattice lengths are the unstrained crystal's, and the bare levels the strained film's.", "hse06_gap_eV": 1.4, "r2scan_rvv10_gap_without_spin_orbit_coupling_eV": 1.22, "spin_orbit_coupling_included": true, "bare_ionisation_energy_eV": 5.03, "bare_electron_affinity_eV": 3.63}, "fit": "4 cells of AlInAs₂(001) on 1 of Ba₃TiS₅(001), with [100] along [100], in 71.0 Å² and 118 atoms; the film is strained by +1.8% and +1.8% in the plane and −2.0% along its normal", "values": {"valence_offset_eV": -0.23, "conduction_offset_eV": -1.03, "work_of_separation_J_per_m2": 0.86, "shortest_distance_across_A": 2.38, "interface_dipole_eV": 1.08, "alignment": "staggered (type II), with the lower conduction edge in AlInAs₂ and the higher valence edge in Ba₃TiS₅"}, "standard_errors": {}, "definitions": {"valence_offset_eV": "The film's valence edge less the substrate's.", "conduction_offset_eV": "The film's conduction edge less the substrate's.", "work_of_separation_J_per_m2": "The energy to part the interface into two relaxed slabs, with the film still strained.", "shortest_distance_across_A": "The shortest distance between an atom of the substrate and one of the film.", "interface_dipole_eV": "How far joining raises the film's levels against the substrate's, from where a common vacuum level puts them."}, "search": ["the learned potential PET-MAD, with D3's dispersion, relaxed 32 placings, and has a work of separation of 0.87 J/m² for this one", "Ba₃TiS₅ ends, before relaxing and in one cell of its face, in Ba₂S, S₄ at 2.1 Å (the cut goes through a plane of Ba₄S₂, and leaves it partly filled, with Ba₂S)", "AlInAs₂(001) is made neutral by a partly filled outer plane, and ends, before relaxing and in 2 cells of its face, in In, As₂ at 1.6 Å, Al₂ at 2.9 Å", "AlInAs₂'s indices are on its ordered cell's axes, and its (001) is the (100) face of its parent zincblende"], "other_endings": [], "bonding": "shortest distance across 2.38 Å (In–S, the film's atom first); contacts within 1.17 times their covalent radii and 0.7 Å of both atoms' shortest: In–S 1.4 per nm² at 2.38 Å, As–Ba 5.6 per nm² at 3.39–3.84 Å, In–Ba 1.4 per nm² at 3.98 Å", "structure": {"cell_A": [[8.427, 0.0, 0.0], [0.0, 8.427, 0.0], [0.0, 0.0, 57.6]], "symbols": "Ba Ba S S S S S Ba Ba Ti Ti S S S S Ba Ba Ba Ba S S S S S S Ba Ba Ti Ti S S S S Ba Ba Ba Ba S S S S S S Ba Ba Ti Ti S S S S Ba Ba S In As As Al Al As As In In As As Al Al As As In In As As Al Al As As In In As As Al Al As As In In As As Al Al As As In In As As Al Al As As In In As As Al Al As As In In As As Al Al As As In", "substrate_atoms": 54, "positions_from_the_learned_potential_A": [[3.47, 6.87, 7.07], [1.35, 3.05, 7.18], [3.98, 4.1, 6.79], [1.26, 5.57, 8.97], [2.66, 0.92, 8.93], [7.3, 2.8, 9.12], [5.56, 7.11, 9.18], [4.33, 4.19, 10.38], [8.39, 0.0, 10.67], [4.16, 8.4, 10.37], [0.04, 4.24, 10.36], [2.99, 7.15, 11.81], [1.36, 3.02, 11.73], [5.36, 1.31, 11.72], [7.19, 5.41, 11.8], [7.07, 2.85, 13.86], [1.36, 5.57, 13.86], [5.57, 7.07, 13.86], [2.85, 1.36, 13.86], [0.0, 0.0, 13.86], [4.21, 4.21, 13.86], [5.47, 1.26, 15.97], [7.17, 5.47, 15.97], [2.96, 7.17, 15.97], [1.26, 2.96, 15.97], [0.0, 0.0, 17.33], [4.21, 4.21, 17.33], [0.0, 4.21, 17.33], [4.21, 0.0, 17.33], [7.17, 2.96, 18.69], [5.47, 7.17, 18.69], [1.26, 5.47, 18.69], [2.96, 1.26, 18.69], [2.85, 7.07, 20.79], [5.57, 1.36, 20.79], [1.36, 2.85, 20.79], [7.07, 5.57, 20.79], [4.21, 4.21, 20.79], [0.0, 0.0, 20.79], [1.35, 5.42, 22.9], [2.99, 1.26, 22.82], [7.22, 3.0, 22.83], [5.34, 7.12, 22.93], [4.3, 4.18, 24.11], [8.39, 0.03, 24.03], [4.14, 0.03, 24.32], [0.06, 4.19, 24.29], [2.65, 7.61, 25.8], [1.31, 2.88, 25.64], [5.57, 1.33, 25.44], [7.3, 5.63, 25.51], [1.19, 5.4, 27.5], [3.7, 1.43, 27.79], [4.04, 4.45, 27.32], [0.97, 5.17, 50.81], [3.45, 5.17, 50.63], [6.93, 5.18, 50.63], [7.29, 3.07, 49.23], [3.08, 3.07, 49.23], [5.18, 3.05, 47.89], [5.18, 7.3, 47.89], [0.97, 5.17, 46.32], [5.18, 5.17, 46.32], [3.08, 5.17, 44.75], [7.29, 5.17, 44.75], [7.29, 3.07, 43.43], [3.08, 3.07, 43.43], [5.18, 3.07, 42.1], [5.18, 7.28, 42.1], [0.97, 5.17, 40.53], [5.18, 5.17, 40.53], [3.08, 5.17, 38.97], [7.29, 5.17, 38.97], [7.29, 3.07, 37.64], [3.08, 3.07, 37.64], [5.18, 3.07, 36.32], [5.18, 7.28, 36.32], [0.97, 5.17, 34.75], [5.18, 5.17, 34.75], [3.09, 5.18, 33.22], [7.27, 5.21, 33.22], [7.25, 3.16, 31.87], [3.17, 3.12, 31.88], [5.24, 2.79, 30.55], [5.13, 7.49, 30.33], [4.96, 5.09, 29.43], [5.19, 0.96, 50.81], [7.66, 0.96, 50.63], [2.71, 0.96, 50.63], [3.07, 7.28, 49.23], [7.29, 7.28, 49.23], [0.97, 7.27, 47.89], [0.97, 3.08, 47.89], [5.18, 0.96, 46.32], [0.97, 0.96, 46.32], [7.29, 0.96, 44.75], [3.08, 0.96, 44.75], [3.08, 7.28, 43.43], [7.29, 7.28, 43.43], [0.97, 7.28, 42.1], [0.97, 3.07, 42.1], [5.18, 0.96, 40.53], [0.97, 0.96, 40.53], [7.29, 0.96, 38.97], [3.08, 0.96, 38.97], [3.08, 7.28, 37.64], [7.29, 7.28, 37.64], [0.97, 7.28, 36.32], [0.97, 3.07, 36.32], [5.18, 0.96, 34.75], [0.97, 0.96, 34.75], [7.33, 0.95, 33.11], [3.06, 0.94, 33.14], [3.14, 7.22, 31.82], [7.16, 7.21, 31.79], [0.94, 6.94, 30.5], [1.01, 3.46, 30.48], [0.84, 0.99, 30.63]], "relaxed_positions_A": [[3.47, 6.87, 7.07], [1.35, 3.05, 7.18], [3.98, 4.1, 6.79], [1.26, 5.57, 8.97], [2.66, 0.92, 8.93], [7.3, 2.8, 9.12], [5.56, 7.11, 9.18], [4.33, 4.19, 10.38], [8.39, 0.0, 10.67], [4.16, 8.4, 10.37], [0.04, 4.24, 10.36], [2.99, 7.15, 11.81], [1.36, 3.02, 11.73], [5.36, 1.31, 11.72], [7.19, 5.41, 11.8], [7.07, 2.85, 13.86], [1.36, 5.57, 13.86], [5.57, 7.07, 13.86], [2.85, 1.36, 13.86], [0.0, 0.0, 13.86], [4.21, 4.21, 13.86], [5.47, 1.26, 15.97], [7.17, 5.47, 15.97], [2.96, 7.17, 15.97], [1.26, 2.96, 15.97], [0.0, 0.0, 17.33], [4.21, 4.21, 17.33], [0.0, 4.21, 17.33], [4.21, 0.0, 17.33], [7.17, 2.96, 18.69], [5.47, 7.17, 18.69], [1.26, 5.47, 18.69], [2.96, 1.26, 18.69], [2.85, 7.07, 20.79], [5.57, 1.36, 20.79], [1.36, 2.85, 20.79], [7.07, 5.57, 20.79], [4.21, 4.21, 20.79], [0.0, 0.0, 20.79], [1.36, 5.43, 22.94], [2.99, 1.26, 22.85], [7.22, 3.0, 22.84], [5.33, 7.11, 22.95], [4.31, 4.15, 24.07], [8.39, 0.03, 24.02], [4.14, 0.02, 24.33], [0.05, 4.19, 24.31], [2.61, 7.66, 25.83], [1.31, 2.89, 25.68], [5.57, 1.33, 25.45], [7.28, 5.62, 25.53], [1.18, 5.44, 27.49], [3.65, 1.51, 27.75], [4.04, 4.51, 27.32], [0.98, 5.17, 50.83], [3.45, 5.17, 50.66], [6.93, 5.17, 50.65], [7.29, 3.07, 49.25], [3.08, 3.06, 49.25], [5.19, 3.05, 47.91], [5.19, 7.29, 47.91], [0.97, 5.17, 46.34], [5.19, 5.17, 46.34], [3.08, 5.17, 44.77], [7.3, 5.17, 44.77], [7.3, 3.06, 43.45], [3.08, 3.06, 43.45], [5.19, 3.06, 42.13], [5.19, 7.28, 42.13], [0.97, 5.17, 40.56], [5.19, 5.17, 40.56], [3.08, 5.17, 38.99], [7.3, 5.17, 38.99], [7.3, 3.06, 37.67], [3.08, 3.06, 37.67], [5.19, 3.06, 36.34], [5.19, 7.28, 36.34], [0.97, 5.17, 34.78], [5.19, 5.17, 34.78], [3.09, 5.18, 33.23], [7.28, 5.2, 33.24], [7.25, 3.14, 31.89], [3.17, 3.1, 31.88], [5.25, 2.78, 30.53], [5.15, 7.52, 30.34], [5.0, 5.1, 29.41], [5.19, 0.96, 50.83], [7.66, 0.96, 50.66], [2.72, 0.96, 50.65], [3.08, 7.28, 49.25], [7.29, 7.28, 49.25], [0.97, 7.26, 47.91], [0.97, 3.08, 47.91], [5.19, 0.96, 46.34], [0.97, 0.96, 46.34], [7.3, 0.96, 44.77], [3.08, 0.96, 44.77], [3.08, 7.28, 43.45], [7.3, 7.28, 43.45], [0.97, 7.28, 42.13], [0.97, 3.06, 42.13], [5.19, 0.96, 40.56], [0.97, 0.96, 40.56], [7.3, 0.96, 38.99], [3.08, 0.96, 38.99], [3.08, 7.28, 37.67], [7.3, 7.28, 37.67], [0.97, 7.28, 36.34], [0.97, 3.06, 36.34], [5.19, 0.96, 34.78], [0.97, 0.96, 34.78], [7.32, 0.95, 33.16], [3.07, 0.95, 33.18], [3.16, 7.24, 31.83], [7.15, 7.23, 31.82], [0.94, 6.92, 30.52], [1.0, 3.46, 30.49], [0.78, 0.98, 30.46]], "largest_force_eV_per_A": 0.045}, "notes_on_the_results": {"known_limit": "Our DFT code often warns that a k-mesh, which is shifted off Γ, lacks the crystal's symmetry. For 107 bulk crystals with that warning, the HSE06 gaps were within 0.1 eV of VASP's. Its effect on the slabs is untested. ", "warnings": ["Ba₃TiS₅'s bare levels, and so the dipole, are those of its partly filled plane, and may be far from a real surface's. So may the line-up, where the crystals hardly bond.", "AlInAs₂'s bare levels, and so the dipole, are those of its partly filled plane, and may be far from a real surface's. So may the line-up, where the crystals hardly bond.", "The joined cell has rearranged, moving an atom of In in AlInAs₂ by 1.5 Å, and another search could end elsewhere."]}, "run_times": ["structure search with the learned potential PET-MAD and D3 (118 atoms): 229 s on 16 vCPUs (Intel Xeon).", "r²SCAN+rVV10 potentials and edges of a bulk crystal in our DFT code, 2 runs (4 to 18 atoms): 4 to 9 s each on 16 vCPUs (AMD EPYC).", "HSE06 band edges of a bulk crystal in our DFT code, 2 runs (4 to 18 atoms): 7 to 25 s each on 16 vCPUs (AMD EPYC, Intel Xeon).", "r²SCAN+rVV10 relaxation of a slab in our DFT code, 3 runs (54 to 118 atoms): 39 to 255 s each on 16 vCPUs (AMD EPYC, Intel Xeon).", "r²SCAN+rVV10 single point of a slab in our DFT code, 3 runs (54 to 118 atoms): 52 to 558 s each on 16 vCPUs (AMD EPYC, Intel Xeon)."]}